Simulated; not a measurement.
{"subject": "Diffusion of Si along the Σ3 (111)[1-10] symmetric tilt boundary of Cu (fcc)", "series": ["Solutes and the host's own atoms diffusing along the Σ3 (111)[1-10] symmetric tilt boundary of Cu (fcc), in which the moving element changes", "Diffusion of Si along grain boundaries of Cu (fcc), in which the boundary changes", "Diffusion of Si along the Σ3 (111)[1-10] symmetric tilt boundary of metals, in which the host changes"], "method": "Plane-wave PAW r²SCAN, at a cutoff of 450 eV, with no spin–orbit coupling, zero-point energy, tunnelling or entropy. The periodic cell has 144 sites and one defect, 8.8 Å from its images. Its size is fixed, as are the atoms at its second boundary, 12.4 Å away. The perfect crystal's cell has 108 sites, and meshes that are about as dense. A learned potential proposed the defect's forms and the hops between them, some of several atoms at once, within about 4.5 Å of the boundary. An optimiser of ours then relaxed on r²SCAN's forces the forms that might be lowest, and the forms and saddles of the lowest routes, aiming at 0.03 eV/Å, on 6 k-points and with a Gaussian smearing of 0.25 eV. Those runs had no spin. Hops in which atoms pass from site to site in a ring round the cell were left out. Each relaxed hop was traced from end to end, in steps that move no atom by more than about 1 Å, so a short one may have no points but its ends and its top. No frequencies were calculated. Each energy is a single point on 35 k-points, with a search for lower electronic states, extrapolated from a smearing of 0.15 eV. There the program solves a few k-points and interpolates to the rest, and the search's trials take a coarser mesh. The other methods are such single points on r²SCAN's deciding structures, on 35 k-points, scaled to their own volume of Cu: PBEsol (360 eV, lengths × 0.9964) and RPBE (360 eV, lengths × 1.0269). Lengths, charges and moments are r²SCAN's. A route is a chain of hops that carries Si on without end, at least partly along the named direction, and its migration barrier is its highest point over that defect's lowest form. A guest and its vacancy or extra atom travel together, within about half the cell's width, so routes on which they part are left out. Each activation energy counts from the lowest state in its own cell, so where the boundary binds the mover it can have a higher one than the crystal and still carry more. An activation energy adds the cost of forming that defect from the lowest state of Si in the same cell, with the host's atoms taken from or given to the perfect crystal.", "known_errors": "In random cases without a gap, a second search, twice as hard and on another potential, changed the easiest direction's value by 0.03 eV on average (2% of the mean value), and by over 0.1 eV in 4 of 32, and the other direction's by 0.02 eV on average (1% of the mean value), and by over 0.1 eV in 3 of 32. In tests, mostly of metals' grain boundaries, a new search in a cell of about twice the area changed the easiest direction's value by 0.15 eV on average (8% of the mean value), and by over 0.1 eV in 7 of 12, and the other direction's by 0.13 eV on average (6% of the mean value), and by over 0.1 eV in 3 of 11. One ordered boundary or interface at 0 K isn't a real one, which is more disordered and has many routes.", "lab_check": "This sort missed its lab check, of activation energies in metals. Differences between guests in one metal were off by 0.41 eV, or 148% of their measured size. Differences between metals' self-diffusion were off by 0.50 eV, or 54% of their measured size. Most guests' measurements are of the triple product, which includes segregation, and were compared with the route's top over the guest in the perfect crystal. The median of three of our higher-energy boundaries stood for a polycrystal. Each was taken in its easiest direction, though a real polycrystal needs the harder ones too.", "clean_boundary": {"method": "r²SCAN", "crystal": "fcc", "sigma": 3, "disorientation_deg": 60.0, "energy_J_m2": 0.024, "excess_volume_A": -0.0, "work_of_separation_J_m2": 3.15, "roomiest_hole_radius_A": 1.79, "roomiest_hole_radius_in_the_bulk_A": 1.79, "repeat_in_coincidence_cells": 1, "found_by": "A search of 3,379 trials on interatomic potentials, ranked by the learned PET-MAD, varied the grains' slide, the boundary's number of atoms and its repeat, at the crystal's composition. r²SCAN relaxed the lowest candidates, and this is the lowest of those that ended soundly, or the simplest that ties with it."}, "in_the_perfect_crystal": [{"defect": "Si on a site", "searched": {"PET-MAD": {"starts": 5, "forms": 1}, "r²SCAN": {"forms": 1}}, "forms": [{"form": "A", "Si": {"neighbours_A": {"Cu": [2.52, 2.52, 2.52, 2.52, 2.52, 2.52, 2.52, 2.52, 2.52, 2.52, 2.52, 2.52]}, "next_atom_beyond_those_A": 3.6, "Voronoi_volume_A3": 11.3, "from_the_nearest_Cu_site_A": 0.0, "Bader_charge_e": 0.1}, "over_the_lowest_form_eV": {"r²SCAN": 0.0}}], "lowest_form_over_the_lowest_state_of_Si_here_eV": {"r²SCAN": 0.0, "PBEsol": 0.0, "RPBE": 0.0}}, {"defect": "Si in place of Cu, with one Cu vacancy", "searched": {"PET-MAD": {"starts": 20, "forms": 6, "paths": 10}, "r²SCAN": {"forms": 3, "paths": 2}}, "forms": [{"form": "A", "Si": {"neighbours_A": {"Cu": [2.48, 2.48, 2.48, 2.48, 2.51, 2.52, 2.52, 2.52, 2.52, 2.52, 2.53]}, "next_atom_beyond_those_A": 3.58, "Voronoi_volume_A3": 11.9, "from_the_nearest_Cu_site_A": 0.01, "Bader_charge_e": 0.11}, "emptiest_Cu_site_before_it_was_emptied": {"neighbours_A": {"Cu": [2.53, 2.53, 2.53, 2.53, 2.53, 2.53, 2.53, 2.53, 2.53, 2.53, 2.53, 2.53]}, "next_atom_beyond_those_A": 3.58, "Voronoi_volume_A3": 11.4}, "nearest_atom_to_that_site_now_A": 2.47, "Si_to_that_A": 2.52, "over_the_lowest_form_eV": {"r²SCAN": 0.0}}, {"form": "B", "Si": {"neighbours_A": {"Cu": [2.5, 2.5, 2.5, 2.5, 2.51, 2.51, 2.52, 2.52, 2.53, 2.53, 2.53, 2.53]}, "next_atom_beyond_those_A": 3.6, "Voronoi_volume_A3": 11.3, "from_the_nearest_Cu_site_A": 0.03, "Bader_charge_e": 0.09}, "emptiest_Cu_site_before_it_was_emptied": {"neighbours_A": {"Cu": [2.53, 2.53, 2.53, 2.53, 2.53, 2.53, 2.53, 2.53, 2.53, 2.53, 2.53, 2.53]}, "next_atom_beyond_those_A": 3.58, "Voronoi_volume_A3": 11.4}, "nearest_atom_to_that_site_now_A": 2.49, "Si_to_that_A": 3.54, "over_the_lowest_form_eV": {"r²SCAN": 0.04}}], "lowest_form_over_the_lowest_state_of_Si_here_eV": {"r²SCAN": 1.04, "PBEsol": 1.14, "RPBE": 0.91}, "main_hops": [{"hop": 1, "between_forms": ["A", "A"], "atoms_that_move_A": [["Cu", 2.42]], "Cu_at_the_top": {"neighbours_A": {"Si": [2.29], "Cu": [2.33, 2.35, 2.36, 2.67, 2.67, 2.76, 2.76]}, "next_atom_beyond_those_A": 3.26, "Voronoi_volume_A3": 14.3, "Bader_charge_e": 0.02}, "top_over_its_two_ends_eV": {"r²SCAN": [0.69, 0.69]}, "top_over_the_lowest_form_eV": {"r²SCAN": 0.69}}, {"hop": 2, "between_forms": ["A", "A"], "atoms_that_move_A": [["Si", 2.52]], "Si_at_the_top": {"neighbours_A": {"Cu": [2.28, 2.29, 2.29, 2.29, 2.72, 2.72, 2.72, 2.73]}, "next_atom_beyond_those_A": 3.33, "Voronoi_volume_A3": 14.1, "Bader_charge_e": 0.31}, "top_over_its_two_ends_eV": {"r²SCAN": [0.77, 0.77]}, "top_over_the_lowest_form_eV": {"r²SCAN": 0.77}}], "lowest_route_in_any_direction": {"hops_in_a_repeat": 4, "repeat_A": 2.53, "highest_hop": 2, "migration_barrier_eV": {"r²SCAN": 0.77, "PBEsol": 0.73, "RPBE": 0.65}}}, {"defect": "Si as an interstitial, or on a site beside an interstitial Cu atom", "not_calculated": "The learned potential put this defect's forms, and any routes that it found, over 1 eV above another's."}], "at_the_boundary": [{"defect": "Si on a site", "searched": {"PET-MAD": {"starts": 15, "forms": 3}, "r²SCAN": {"forms": 3}}, "forms": [{"form": "A", "Si": {"height_A": 0.0, "neighbours_A": {"Cu": [2.51, 2.51, 2.52, 2.52, 2.52, 2.52, 2.52, 2.52, 2.52, 2.52, 2.52, 2.52]}, "next_atom_beyond_those_A": 3.6, "Voronoi_volume_A3": 11.3, "from_the_nearest_Cu_site_A": 0.02, "Bader_charge_e": 0.09}, "over_the_lowest_form_eV": {"r²SCAN": 0.0}}, {"form": "B", "Si": {"height_A": 2.06, "neighbours_A": {"Cu": [2.52, 2.52, 2.52, 2.52, 2.52, 2.52, 2.52, 2.52, 2.52, 2.52, 2.53, 2.53]}, "next_atom_beyond_those_A": 3.59, "Voronoi_volume_A3": 11.3, "from_the_nearest_Cu_site_A": 0.02, "Bader_charge_e": 0.1}, "over_the_lowest_form_eV": {"r²SCAN": 0.03}}, {"form": "C", "Si": {"height_A": 4.13, "neighbours_A": {"Cu": [2.51, 2.52, 2.52, 2.52, 2.52, 2.52, 2.52, 2.52, 2.52, 2.52, 2.52, 2.52]}, "next_atom_beyond_those_A": 3.59, "Voronoi_volume_A3": 11.3, "from_the_nearest_Cu_site_A": 0.01, "Bader_charge_e": 0.1}, "over_the_lowest_form_eV": {"r²SCAN": 0.07}}], "lowest_form_over_the_lowest_state_of_Si_here_eV": {"r²SCAN": 0.0, "PBEsol": 0.0, "RPBE": 0.0}}, {"defect": "Si in place of Cu, with one Cu vacancy", "searched": {"PET-MAD": {"starts": 59, "forms": 27, "paths": 54}, "r²SCAN": {"forms": 8, "paths": 3, "further_tops_looked_at": 4}}, "forms": [{"form": "A", "Si": {"height_A": 0.01, "neighbours_A": {"Cu": [2.47, 2.48, 2.48, 2.48, 2.5, 2.52, 2.52, 2.52, 2.53, 2.53, 2.53]}, "next_atom_beyond_those_A": 3.58, "Voronoi_volume_A3": 11.9, "from_the_nearest_Cu_site_A": 0.02, "Bader_charge_e": 0.1}, "emptiest_Cu_site_before_it_was_emptied": {"height_A": 2.07, "neighbours_A": {"Cu": [2.53, 2.53, 2.53, 2.53, 2.53, 2.53, 2.53, 2.53, 2.53, 2.53, 2.53, 2.53]}, "next_atom_beyond_those_A": 3.57, "Voronoi_volume_A3": 11.4}, "nearest_atom_to_that_site_now_A": 2.46, "Si_to_that_A": 2.52, "over_the_lowest_form_eV": {"r²SCAN": 0.0}}, {"form": "B", "Si": {"height_A": 0.0, "neighbours_A": {"Cu": [2.47, 2.48, 2.48, 2.5, 2.51, 2.51, 2.51, 2.51, 2.51, 2.53, 2.53]}, "next_atom_beyond_those_A": 3.58, "Voronoi_volume_A3": 11.9, "from_the_nearest_Cu_site_A": 0.01, "Bader_charge_e": 0.1}, "emptiest_Cu_site_before_it_was_emptied": {"height_A": 0.0, "neighbours_A": {"Cu": [2.53, 2.53, 2.53, 2.53, 2.53, 2.53, 2.53, 2.53, 2.53, 2.53, 2.53, 2.53]}, "next_atom_beyond_those_A": 3.58, "Voronoi_volume_A3": 11.4}, "nearest_atom_to_that_site_now_A": 2.47, "Si_to_that_A": 2.54, "over_the_lowest_form_eV": {"r²SCAN": 0.0}}, {"form": "C", "Si": {"height_A": 2.06, "neighbours_A": {"Cu": [2.48, 2.48, 2.49, 2.49, 2.51, 2.51, 2.51, 2.52, 2.52, 2.53, 2.53]}, "next_atom_beyond_those_A": 3.57, "Voronoi_volume_A3": 11.9, "from_the_nearest_Cu_site_A": 0.01, "Bader_charge_e": 0.1}, "emptiest_Cu_site_before_it_was_emptied": {"height_A": 2.07, "neighbours_A": {"Cu": [2.53, 2.53, 2.53, 2.53, 2.53, 2.53, 2.53, 2.53, 2.53, 2.53, 2.53, 2.53]}, "next_atom_beyond_those_A": 3.57, "Voronoi_volume_A3": 11.4}, "nearest_atom_to_that_site_now_A": 2.47, "Si_to_that_A": 2.54, "over_the_lowest_form_eV": {"r²SCAN": 0.04}}], "lowest_form_over_the_lowest_state_of_Si_here_eV": {"r²SCAN": 1.05, "PBEsol": 1.14, "RPBE": 0.91}, "main_hops": [{"hop": 1, "between_forms": ["B", "A"], "atoms_that_move_A": [["Cu", 2.4]], "Cu_at_the_top": {"height_A": 1.01, "neighbours_A": {"Si": [2.3], "Cu": [2.34, 2.36, 2.37]}, "next_atom_beyond_those_A": 2.69, "Voronoi_volume_A3": 14.4, "Bader_charge_e": 0.03}, "top_over_its_two_ends_eV": {"r²SCAN": [0.65, 0.65]}, "top_over_the_lowest_form_eV": {"r²SCAN": 0.65}}, {"hop": 2, "between_forms": ["A", "A"], "atoms_that_move_A": [["Cu", 2.44]], "Cu_at_the_top": {"height_A": 2.01, "neighbours_A": {"Si": [2.3], "Cu": [2.32, 2.33, 2.36, 2.66, 2.66, 2.74, 2.74]}, "next_atom_beyond_those_A": 3.28, "Voronoi_volume_A3": 14.3, "Bader_charge_e": 0.02}, "top_over_its_two_ends_eV": {"r²SCAN": [0.71, 0.71]}, "top_over_the_lowest_form_eV": {"r²SCAN": 0.71}}, {"hop": 3, "between_forms": ["B", "B"], "atoms_that_move_A": [["Si", 2.55]], "Si_at_the_top": {"height_A": 0.0, "neighbours_A": {"Cu": [2.22, 2.31, 2.32, 2.34, 2.64, 2.65, 2.65, 2.66]}, "next_atom_beyond_those_A": 3.23, "Voronoi_volume_A3": 13.9, "Bader_charge_e": 0.31}, "top_over_its_two_ends_eV": {"r²SCAN": [0.74, 0.74]}, "top_over_the_lowest_form_eV": {"r²SCAN": 0.75}}], "lowest_route_along_[1-10]": {"hops_in_a_repeat": 4, "repeat_A": {"[1-10]": 2.53, "[11-2]": 0.0}, "highest_hop": 3, "migration_barrier_eV": {"r²SCAN": 0.75, "PBEsol": 0.74, "RPBE": 0.62}}, "lowest_route_along_[11-2]": {"hops_in_a_repeat": 4, "repeat_A": {"[1-10]": 1.26, "[11-2]": 2.19}, "highest_hop": 3, "migration_barrier_eV": {"r²SCAN": 0.75, "PBEsol": 0.74, "RPBE": 0.62}}}, {"defect": "Si as an interstitial, or on a site beside an interstitial Cu atom", "not_calculated": "The learned potential put this defect's forms, and any routes that it found, over 1 eV above another's."}], "result": {"in the perfect crystal": {"carried_in_r²SCAN_by": "Si in place of Cu, with one Cu vacancy", "activation_energy_eV": {"r²SCAN": 1.82, "PBEsol": 1.87, "RPBE": 1.56}}, "along [1-10]": {"carried_in_r²SCAN_by": "Si in place of Cu, with one Cu vacancy", "activation_energy_eV": {"r²SCAN": 1.79, "PBEsol": 1.88, "RPBE": 1.53}}, "along [11-2]": {"carried_in_r²SCAN_by": "Si in place of Cu, with one Cu vacancy", "activation_energy_eV": {"r²SCAN": 1.79, "PBEsol": 1.88, "RPBE": 1.53}}, "segregation_energy_eV_negative_if_bound": {"r²SCAN": -0.02, "PBEsol": -0.02, "RPBE": -0.01}, "easiest_top_over_the_lowest_state_in_the_perfect_crystal_eV": {"r²SCAN": 1.77, "PBEsol": 1.86, "RPBE": 1.52}, "easiest_direction_less_the_perfect_crystal_eV": {"r²SCAN": -0.02, "PBEsol": 0.01, "RPBE": -0.03}, "agreement": "In r²SCAN, PBEsol and RPBE the difference is within 0.05 eV of zero.", "with_the_segregation_energy_counted": {"about": "That difference plus the segregation energy is the change in the activation energy of the flux of Si, while it's dilute and in equilibrium with the perfect crystal. A strongly bound one soon fills its sites, and then gains less.", "easiest_direction_less_the_perfect_crystal_eV": {"r²SCAN": -0.05, "PBEsol": -0.01, "RPBE": -0.04}, "agreement": "In r²SCAN, PBEsol and RPBE the difference is within 0.05 eV of zero."}, "log10_rates": {"about": "The common logarithm of (kT/h) exp(−E/kT), per second, with that activation energy as E. The prefactor is assumed, and entropies and correlation are left out, so it may be off by a few powers of ten.", "at_100_C": {"easiest direction": {"r²SCAN": -11.3, "PBEsol": -12.5, "RPBE": -7.8, "spread": 4.7}, "perfect crystal": {"r²SCAN": -11.7, "PBEsol": -12.4, "RPBE": -8.2, "spread": 4.2}}, "at_400_C": {"easiest direction": {"r²SCAN": -0.3, "PBEsol": -0.9, "RPBE": 1.7, "spread": 2.6}, "perfect crystal": {"r²SCAN": -0.5, "PBEsol": -0.9, "RPBE": 1.5, "spread": 2.4}}}}, "structures": {"of": "Si in place of Cu, with one Cu vacancy, at the boundary, relaxed in r²SCAN", "cell_A": [[7.5851, -4.3793, 0.0], [7.5851, 4.3793, 0.0], [0.0, 0.0, 24.7719]], "boundary_at_z_A": 12.39, "symbols": "Cu Cu Cu Cu Cu Cu Cu Cu Cu Cu Cu Cu Cu Cu Cu Cu Cu Cu Cu Cu Cu Cu Cu Cu Cu Cu Cu Cu Cu Cu Cu Cu Cu Cu Cu Cu Cu Cu Cu Cu Cu Cu Cu Cu Cu Cu Cu Cu Cu Cu Cu Cu Cu Cu Cu Cu Cu Cu Cu Cu Cu Cu Cu Cu Cu Cu Cu Cu Cu Cu Cu Cu Cu Cu Cu Cu Cu Cu Cu Cu Cu Cu Cu Cu Cu Cu Cu Cu Cu Cu Cu Cu Cu Cu Cu Cu Cu Cu Cu Cu Cu Cu Cu Cu Cu Cu Cu Cu Cu Cu Cu Cu Cu Cu Cu Cu Cu Cu Cu Cu Cu Cu Cu Cu Cu Cu Cu Cu Cu Cu Cu Cu Cu Cu Cu Cu Cu Cu Cu Cu Cu Cu Si", "lowest_form_A": [[1.26, 0.0, 0.0], [3.79, -0.0, 0.0], [5.06, 2.19, 0.0], [5.06, -2.19, 0.0], [6.32, -0.0, 0.0], [7.58, 2.19, 0.0], [7.58, -2.19, 0.0], [8.85, 0.0, 0.0], [10.11, 2.19, 0.0], [10.11, -2.19, 0.0], [11.38, -0.0, 0.0], [13.91, -0.0, 0.0], [1.26, 1.46, 2.07], [2.53, 0.73, 4.14], [1.26, 0.01, 6.21], [1.28, 1.46, 8.28], [2.51, 0.73, 14.42], [1.25, 1.46, 16.5], [1.25, 0.0, 18.58], [2.52, 0.73, 20.64], [1.26, 1.46, 22.7], [3.79, 1.46, 2.07], [5.06, 0.73, 4.14], [3.79, 0.01, 6.21], [3.78, 1.46, 8.28], [5.03, 0.73, 10.31], [3.74, 0.01, 12.34], [5.04, 0.73, 14.44], [3.78, 1.46, 16.5], [3.78, 0.0, 18.57], [5.05, 0.73, 20.64], [3.79, 1.46, 22.7], [5.06, 3.65, 2.07], [6.32, 2.92, 4.13], [5.05, 2.19, 6.2], [5.05, 3.65, 8.26], [6.3, 2.92, 10.3], [5.02, 2.19, 12.37], [6.29, 2.91, 14.45], [5.04, 3.65, 16.51], [5.04, 2.19, 18.57], [6.31, 2.92, 20.64], [5.05, 3.65, 22.7], [5.06, -0.73, 2.07], [6.32, -1.46, 4.13], [5.07, -2.19, 6.2], [5.06, -0.72, 8.26], [6.32, -1.45, 10.31], [5.04, -2.18, 12.38], [6.31, -1.46, 14.44], [5.04, -0.73, 16.51], [5.05, -2.19, 18.57], [6.31, -1.46, 20.64], [5.05, -0.73, 22.7], [6.32, 1.46, 2.07], [7.59, 0.73, 4.13], [6.32, 0.0, 6.19], [6.31, 1.46, 8.25], [7.58, 0.75, 10.31], [6.29, 0.01, 12.37], [7.56, 0.73, 14.44], [6.31, 1.46, 16.51], [6.31, 0.0, 18.57], [7.58, 0.73, 20.64], [6.32, 1.46, 22.7], [7.59, 3.65, 2.07], [8.85, 2.92, 4.14], [7.58, 2.2, 6.2], [7.59, 3.66, 8.27], [8.87, 2.97, 10.34], [7.57, 2.21, 12.38], [8.83, 2.93, 14.44], [7.57, 3.65, 16.51], [7.57, 2.19, 18.57], [8.84, 2.92, 20.64], [7.58, 3.65, 22.7], [7.59, -0.73, 2.07], [8.85, -1.46, 4.14], [7.59, -2.18, 6.2], [7.59, -0.72, 8.25], [8.85, -1.44, 10.3], [7.58, -2.19, 12.38], [8.84, -1.45, 14.45], [7.57, -0.73, 16.51], [7.58, -2.19, 18.57], [8.84, -1.46, 20.64], [7.58, -0.73, 22.7], [8.85, 1.46, 2.07], [10.11, 0.74, 4.13], [8.85, 0.02, 6.2], [8.85, 1.48, 8.27], [10.11, 0.74, 10.31], [8.83, 0.0, 12.38], [10.1, 0.74, 14.44], [8.83, 1.46, 16.5], [8.84, 0.0, 18.57], [10.1, 0.73, 20.64], [8.84, 1.46, 22.7], [10.11, 3.65, 2.07], [11.38, 2.92, 4.14], [10.11, 2.2, 6.2], [10.11, 3.67, 8.28], [11.38, 2.93, 10.3], [10.1, 2.21, 12.38], [11.38, 2.92, 14.45], [10.1, 3.65, 16.5], [10.1, 2.19, 18.57], [11.37, 2.92, 20.64], [10.11, 3.65, 22.7], [10.11, -0.73, 2.07], [11.38, -1.46, 4.14], [10.11, -2.18, 6.21], [10.11, -0.72, 8.26], [11.36, -1.47, 10.31], [10.08, -2.22, 12.34], [11.35, -1.46, 14.44], [10.1, -0.73, 16.51], [10.1, -2.19, 18.57], [11.37, -1.46, 20.64], [10.11, -0.73, 22.7], [11.38, 1.46, 2.07], [12.64, 0.73, 4.13], [11.38, 0.01, 6.19], [11.38, 1.47, 8.25], [12.64, 0.73, 10.32], [11.36, -0.0, 12.37], [12.62, 0.73, 14.44], [11.36, 1.46, 16.51], [11.37, 0.0, 18.57], [12.63, 0.73, 20.64], [11.37, 1.46, 22.7], [13.91, 1.46, 2.07], [15.17, 0.73, 4.14], [13.9, 0.0, 6.2], [13.92, 1.46, 8.27], [15.21, 0.74, 10.34], [13.9, 0.0, 12.38], [15.16, 0.72, 14.44], [13.9, 1.46, 16.5], [13.9, 0.0, 18.57], [15.16, 0.73, 20.64], [13.9, 1.46, 22.7], [1.25, 0.01, 12.37]], "top_of_the_easiest_route_A": [[1.26, 0.0, 0.0], [3.79, 0.0, 0.0], [5.06, 2.19, 0.0], [5.06, -2.19, 0.0], [6.32, 0.0, 0.0], [7.58, 2.19, 0.0], [7.58, -2.19, 0.0], [8.85, 0.0, 0.0], [10.11, 2.19, 0.0], [10.11, -2.19, 0.0], [11.38, 0.0, 0.0], [13.91, 0.0, 0.0], [1.26, 1.46, 2.07], [2.52, 0.73, 4.13], [1.26, 0.0, 6.2], [1.25, 1.47, 8.25], [2.52, 0.77, 10.28], [2.52, 0.77, 14.49], [1.25, 1.47, 16.53], [1.26, 0.0, 18.57], [2.52, 0.73, 20.64], [1.26, 1.46, 22.7], [3.79, 1.46, 2.07], [5.05, 0.73, 4.13], [3.79, 0.0, 6.2], [3.79, 1.47, 8.24], [5.04, 0.73, 10.33], [5.05, 0.73, 14.44], [3.79, 1.47, 16.53], [3.79, 0.0, 18.57], [5.05, 0.73, 20.64], [3.79, 1.46, 22.7], [5.06, 3.65, 2.07], [6.32, 2.92, 4.13], [5.05, 2.2, 6.19], [5.05, 3.66, 8.26], [6.31, 2.92, 10.33], [5.05, 2.15, 12.39], [6.31, 2.92, 14.45], [5.05, 3.66, 16.52], [5.05, 2.2, 18.58], [6.32, 2.92, 20.64], [5.06, 3.65, 22.7], [5.05, -0.73, 2.07], [6.32, -1.46, 4.13], [5.05, -2.18, 6.21], [5.04, -0.73, 8.28], [6.31, -1.45, 10.33], [5.05, -2.21, 12.39], [6.31, -1.45, 14.45], [5.04, -0.73, 16.49], [5.05, -2.18, 18.57], [6.32, -1.46, 20.64], [5.05, -0.73, 22.7], [6.32, 1.46, 2.07], [7.58, 0.74, 4.14], [6.31, 0.0, 6.2], [6.31, 1.47, 8.26], [7.57, 0.74, 10.33], [6.28, -0.02, 12.39], [7.58, 0.74, 14.45], [6.31, 1.47, 16.51], [6.31, 0.01, 18.57], [7.58, 0.74, 20.64], [6.32, 1.46, 22.7], [7.58, 3.65, 2.07], [8.85, 2.92, 4.14], [7.58, 2.19, 6.21], [7.59, 3.65, 8.28], [8.85, 2.96, 10.4], [7.56, 2.17, 12.39], [8.85, 2.96, 14.37], [7.59, 3.65, 16.49], [7.58, 2.19, 18.57], [8.85, 2.92, 20.64], [7.58, 3.65, 22.7], [7.58, -0.73, 2.07], [8.85, -1.45, 4.13], [7.58, -2.18, 6.19], [7.58, -0.72, 8.26], [8.83, -1.46, 10.3], [7.56, -2.23, 12.39], [8.83, -1.46, 14.47], [7.58, -0.72, 16.52], [7.58, -2.18, 18.58], [8.85, -1.45, 20.64], [7.58, -0.73, 22.7], [8.85, 1.46, 2.07], [10.11, 0.74, 4.13], [8.84, 0.01, 6.2], [8.84, 1.47, 8.28], [10.1, 0.7, 10.3], [8.81, -0.08, 12.39], [10.1, 0.7, 14.47], [8.84, 1.47, 16.49], [8.84, 0.01, 18.58], [10.11, 0.74, 20.64], [8.85, 1.46, 22.7], [10.11, 3.65, 2.07], [11.37, 2.92, 4.14], [10.11, 2.19, 6.21], [10.11, 3.65, 8.27], [11.35, 2.96, 10.4], [10.1, 1.96, 12.39], [11.36, 2.95, 14.37], [10.11, 3.65, 16.5], [10.11, 2.19, 18.56], [11.37, 2.92, 20.64], [10.11, 3.65, 22.7], [10.11, -0.73, 2.07], [11.38, -1.45, 4.13], [10.11, -2.18, 6.19], [10.11, -0.73, 8.24], [11.38, -1.46, 10.3], [10.1, -2.24, 12.39], [11.38, -1.46, 14.47], [10.11, -0.73, 16.53], [10.11, -2.18, 18.59], [11.37, -1.45, 20.64], [10.11, -0.73, 22.7], [11.38, 1.46, 2.07], [12.64, 0.73, 4.14], [11.38, 0.01, 6.2], [11.37, 1.47, 8.28], [12.64, 0.74, 10.33], [11.39, -0.08, 12.39], [12.64, 0.74, 14.44], [11.37, 1.47, 16.49], [11.37, 0.01, 18.58], [12.64, 0.73, 20.64], [11.38, 1.46, 22.7], [13.9, 1.46, 2.07], [15.17, 0.73, 4.13], [13.91, 0.0, 6.2], [13.9, 1.47, 8.26], [15.16, 0.73, 10.34], [13.92, -0.02, 12.39], [15.16, 0.73, 14.44], [13.9, 1.47, 16.51], [13.91, 0.0, 18.57], [15.17, 0.73, 20.64], [13.9, 1.46, 22.7], [2.51, -0.2, 12.38]]}, "run_times": ["search for forms and paths on the learned potential PET-MAD, 11 runs (107 to 144 atoms): 2 to 3,763 s each on 8 vCPUs (AMD EPYC, Intel Xeon).", "search for forms and paths on the learned potential PET-MAD, 2 runs (143 to 145 atoms): 343 to 7,365 s each on 16 vCPUs (AMD EPYC).", "force constants on the learned potential PET-MAD, from which DFT's optimiser starts, 11 runs (143 to 144 atoms): 39 to 109 s each on 8 vCPUs (AMD EPYC, Intel Xeon).", "r²SCAN relaxations of forms, paths and saddles in the DFT code, 13 runs (107 to 144 atoms): 242 to 913 s each on 8 vCPUs (AMD EPYC, AMD EPYC 9755, Intel Xeon).", "r²SCAN single point, with a search for lower electronic states, in the DFT code, 5 runs (108 to 144 atoms): 371 to 1,110 s each on 16 vCPUs (AMD EPYC, AMD EPYC 9755, Intel Xeon 6975P-C).", "PBEsol stresses of the perfect crystal, for its lattice, in the DFT code (1 atoms): 4 s on 16 vCPUs (AMD EPYC).", "PBEsol single point, with a search for lower electronic states, in the DFT code, 3 runs (144 atoms): 567 to 696 s each on 16 vCPUs (AMD EPYC, AMD EPYC 9755, Intel Xeon 6975P-C).", "RPBE stresses of the perfect crystal, for its lattice, in the DFT code (1 atoms): 5 s on 16 vCPUs (AMD EPYC).", "RPBE single point, with a search for lower electronic states, in the DFT code, 3 runs (144 atoms): 441 to 705 s each on 16 vCPUs (AMD EPYC, Intel Xeon 6975P-C).", "r²SCAN relaxations of forms, paths and saddles in the DFT code, 5 runs (143 atoms): 9 to 15 s each on one H100.", "r²SCAN single point, with a search for lower electronic states, in the DFT code, 6 runs (143 atoms): 45 to 69 s each on one H100.", "PBEsol single point, with a search for lower electronic states, in the DFT code, 4 runs (143 atoms): 23 to 28 s each on one H100.", "RPBE single point, with a search for lower electronic states, in the DFT code, 4 runs (143 atoms): 24 to 29 s each on one H100.", "r²SCAN single point, with a search for lower electronic states, in the DFT code, 5 runs (107 to 108 atoms): 30 to 44 s each on one H200.", "PBEsol single point, with a search for lower electronic states, in the DFT code, 5 runs (107 to 108 atoms): 311 to 605 s each on 8 vCPUs (AMD EPYC, Intel Xeon).", "RPBE single point, with a search for lower electronic states, in the DFT code, 5 runs (107 to 108 atoms): 339 to 707 s each on 8 vCPUs (AMD EPYC, Intel Xeon)."]}